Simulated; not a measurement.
{"material": "Pmn2₁ Te₂SO₇(010) on P-4m2 CdZnTe₂(001) [zincblende (100)]", "family": "junctions of semiconductors and insulators", "design": {"substrate": "CdZnTe2", "film": "Te2SO7", "fit": 1}, "method": "One abrupt interface between two stoichiometric slabs in vacuum, at 0 K, with the film strained to the substrate. Indices are on the axes of each space group's standard setting. Each crystal was relaxed beforehand in r²SCAN+rVV10 in VASP. The learned potential PET-MAD ranked its faces and endings, and with D3 chose the arrangement, and but for magnetic metals and some other magnets set the film's thinning and inner displacements and each slab's far face, which DFT holds as they are. r²SCAN+rVV10 in our DFT code (PAW, 480 eV, dipole correction) relaxed up to 6 Å on each side of the interface, and the same atoms of each slab alone, for up to three pairs of endings. The values are those of the pair with the highest work of separation less the cost of its two cuts, which is the potential's less what the bare slabs gain in DFT. Band edges are those of the unstrained bulk crystals in HSE06, plus any spin–orbit shift from r²SCAN in VASP, lined up by the atoms' potentials in each slab's middle, and followed to the interface along any field there.", "check_against_measurements": {"summary": "The valence offsets were compared with published measurements on 103 pairs, whatever face was measured, and the conduction offsets on 40, many of them derived from measured gaps. They were 0.91 and 0.93 eV off (root mean square). Half of the valence offsets were within 0.38 eV, but 19 missed by over 1 eV, and the worst by 3.9 eV. Sorted afterwards, those with a face that is said to be made neutral by a partly filled plane, or with a warning of a field, did no better than predicting no change, and those with a gap of over 6 eV were about 1.2 eV off. The work and the dipole are unchecked. About a fifth of the library was added after this comparison: most of its magnets, ordered alloys and semimetals, every crystal of over 24 atoms, and those with Pr, Nd or a noble gas.", "properties": {"valence offset": {"bar": "missed, with a mean error in a change of 0.92 eV, against a bar of 0.35 and 1.76 for predicting no change", "least_change_taken_as_resolved": "0.95 eV"}, "conduction offset": {"bar": "missed, with a mean error in a change of 0.70 eV, against a bar of 0.35 and 1.42 for predicting no change", "least_change_taken_as_resolved": "0.95 eV"}}}, "warnings": ["Under this face, CdZnTe₂'s ordered cell has planes with unlike shares of Cd and Zn, where a random alloy's are alike. So its bare levels and the values belong to this ordering and ending, and needn't be the alloy's.", "CdZnTe₂ is a small ordered cell, which stands for a crystal whose mixed atoms are usually disordered. Its gap and band edges may differ from a random one's by a few tenths of an eV.", "Nothing tests how far the two crystals would react in time, or whether this interface could be grown. Other faces, endings or oxygen contents can give very different values."], "caution": "Some of these results are doubtful; see the notes after them.", "substrate": {"formula": "CdZnTe2", "space_group": "P-4m2", "lattice_lengths_A": [4.431, 4.431, 6.381], "face": "(001)", "cells_in_the_ending": 2, "outer_planes_before_relaxing": "Zn, Te₂ at 1.5 Å", "on_the_relaxed_bare_face": "each element's outermost atom lies at a depth of 0.0 Å for Zn, 0.0 Å for Te and 1.8 Å for Cd", "hse06_gap_eV": 1.53, "r2scan_rvv10_gap_without_spin_orbit_coupling_eV": 1.36, "spin_orbit_coupling_included": true, "bare_ionisation_energy_eV": 5.2, "bare_electron_affinity_eV": 3.67}, "film": {"formula": "Te2SO7", "space_group": "Pmn2_1", "lattice_lengths_A": [8.824, 6.931, 4.598], "face": "(010)", "cells_in_the_ending": 1, "outer_planes_before_relaxing": "O, SO₂ at 1.5 Å, O at 2.4 Å", "on_the_relaxed_bare_face": "each element's outermost atom lies at a depth of 0.0 Å for O, 1.3 Å for S and 3.3 Å for Te", "note": "The lattice lengths are the unstrained crystal's, and the bare levels the strained film's.", "hse06_gap_eV": 4.83, "r2scan_rvv10_gap_without_spin_orbit_coupling_eV": 4.11, "spin_orbit_coupling_included": true, "bare_ionisation_energy_eV": 9.18, "bare_electron_affinity_eV": 4.36}, "fit": "2 cells of Te₂SO₇(010) on 4 of CdZnTe₂(001), with [100] along [010], in 78.5 Å² and 184 atoms; the film is strained by +0.4% and −3.6% in the plane and +1.1% along its normal", "values": {"valence_offset_eV": -4.36, "conduction_offset_eV": -1.07, "work_of_separation_J_per_m2": 0.18, "shortest_distance_across_A": 2.68, "interface_dipole_eV": -0.38, "alignment": "staggered (type II), with the lower conduction edge in Te₂SO₇ and the higher valence edge in CdZnTe₂"}, "standard_errors": {}, "definitions": {"valence_offset_eV": "The film's valence edge less the substrate's.", "conduction_offset_eV": "The film's conduction edge less the substrate's.", "work_of_separation_J_per_m2": "The energy to part the interface into two relaxed slabs, with the film still strained.", "shortest_distance_across_A": "The shortest distance between an atom of the substrate and one of the film.", "interface_dipole_eV": "How far joining raises the film's levels against the substrate's, from where a common vacuum level puts them."}, "search": ["the learned potential PET-MAD, with D3's dispersion, relaxed 32 placings, and has a work of separation of 0.35 J/m² for this one", "CdZnTe₂(001) is made neutral by a partly filled outer plane, and ends, before relaxing and in 2 cells of its face, in Zn, Te₂ at 1.5 Å", "Te₂SO₇ ends, before relaxing and in one cell of its face, in O, SO₂ at 1.5 Å, O at 2.4 Å", "CdZnTe₂'s indices are on its ordered cell's axes, and its (001) is the (100) face of its parent zincblende"], "other_endings": [], "bonding": "shortest distance across 2.68 Å (O–Zn, the film's atom first); contacts within 1.17 times their covalent radii and 0.7 Å of both atoms' shortest: none", "structure": {"cell_A": [[0.0, 8.861, 0.0], [-8.861, 0.0, 0.0], [0.0, 0.0, 61.44]], "symbols": "Zn Te Te Cd Cd Te Te Zn Zn Te Te Cd Cd Te Te Zn Zn Te Te Cd Cd Te Te Zn Zn Te Te Cd Cd Te Te Zn Zn Te Te Cd Cd Te Te Zn Zn Te Te Cd Cd Te Te Zn Zn Te Te Cd Cd Te Te Zn Zn Te Te Cd Cd Te Te Zn O S O O O Te Te O O O O O O Te Te O O O O S S O O O O Te Te O O O O O O Te Te O O O O S S O O O O Te Te O O O O O O Te Te O O O S O O S O O O Te Te O O O O O O Te Te O O O O S S O O O O Te Te O O O O O O Te Te O O O O S S O O O O Te Te O O O O O O Te Te O O O S O", "substrate_atoms": 64, "positions_from_the_learned_potential_A": [[-6.64, 2.22, 6.75], [-6.64, 4.67, 6.75], [-2.21, 4.21, 6.75], [-8.85, 8.86, 8.53], [-8.85, 4.43, 8.54], [-0.01, 6.64, 10.28], [-8.85, 2.21, 10.28], [-6.65, 2.22, 11.73], [-6.65, 6.65, 11.73], [-6.65, 4.43, 13.19], [-2.22, 4.43, 13.19], [0.0, 0.0, 14.92], [0.0, 4.43, 14.92], [0.0, 6.65, 16.64], [0.0, 2.22, 16.64], [-6.65, 2.22, 18.11], [-6.65, 6.65, 18.11], [-6.65, 4.43, 19.57], [-2.22, 4.43, 19.57], [0.0, 0.0, 21.3], [0.0, 4.43, 21.3], [0.0, 6.65, 23.03], [0.0, 2.22, 23.03], [-6.65, 2.22, 24.49], [-6.65, 6.65, 24.49], [-6.65, 4.43, 25.91], [-2.21, 4.43, 25.91], [-8.86, 8.84, 27.7], [-8.86, 4.4, 27.69], [-0.23, 6.62, 29.4], [-8.68, 2.19, 29.41], [-6.67, 6.19, 29.89], [-2.21, 6.65, 6.75], [-2.21, 0.24, 6.75], [-6.64, 8.64, 6.75], [-4.42, 4.43, 8.53], [-4.42, 8.86, 8.54], [-4.44, 2.21, 10.28], [-4.42, 6.64, 10.28], [-2.22, 6.65, 11.73], [-2.22, 2.22, 11.73], [-2.22, 0.0, 13.19], [-6.65, 0.0, 13.19], [-4.43, 4.43, 14.92], [-4.43, 0.0, 14.92], [-4.43, 2.22, 16.64], [-4.43, 6.65, 16.64], [-2.22, 6.65, 18.11], [-2.22, 2.22, 18.11], [-2.22, 0.0, 19.57], [-6.65, 0.0, 19.57], [-4.43, 4.43, 21.3], [-4.43, 0.0, 21.3], [-4.43, 2.22, 23.03], [-4.43, 6.65, 23.03], [-2.22, 6.65, 24.49], [-2.22, 2.22, 24.49], [-2.21, 8.86, 25.92], [-6.64, 0.0, 25.92], [-4.43, 4.45, 27.68], [-4.42, 0.01, 27.71], [-4.65, 2.24, 29.41], [-4.25, 6.65, 29.41], [-2.23, 2.68, 29.9], [-4.25, 0.01, 54.69], [-0.4, 0.0, 53.4], [-1.26, 1.23, 53.16], [-1.25, 7.64, 53.17], [-3.83, 0.0, 52.27], [-2.36, 1.74, 51.35], [-2.35, 7.12, 51.36], [-0.67, 2.42, 50.75], [-0.67, 6.43, 50.76], [-1.84, 8.86, 50.69], [-4.06, 4.43, 49.38], [-2.87, 2.03, 49.39], [-2.87, 6.82, 49.4], [-0.15, 2.65, 48.8], [-0.15, 6.21, 48.8], [-4.38, 0.02, 47.77], [-1.63, 4.44, 47.68], [-3.5, 3.19, 46.85], [-3.53, 5.65, 46.87], [-2.7, 4.43, 46.66], [-0.47, 0.0, 46.41], [-1.32, 1.22, 46.2], [-1.28, 7.63, 46.21], [-3.84, 0.02, 45.39], [-2.17, 4.45, 45.31], [-2.38, 1.78, 44.3], [-2.35, 7.08, 44.26], [-0.64, 2.39, 43.72], [-0.6, 6.58, 43.69], [-1.89, 0.03, 43.7], [-4.11, 4.45, 42.37], [-2.81, 2.15, 42.37], [-2.86, 6.82, 42.34], [-0.13, 2.65, 41.8], [-0.17, 6.2, 41.76], [-4.38, 0.02, 40.76], [-1.63, 4.44, 40.67], [-3.5, 3.19, 39.85], [-3.53, 5.65, 39.87], [-2.7, 4.43, 39.65], [-0.47, 0.0, 39.4], [-1.32, 1.22, 39.19], [-1.28, 7.63, 39.2], [-3.84, 0.02, 38.38], [-2.19, 4.46, 38.28], [-2.38, 1.76, 37.3], [-2.37, 7.08, 37.34], [-0.67, 2.38, 36.67], [-0.66, 6.45, 36.73], [-1.85, 8.85, 36.71], [-4.05, 4.42, 35.36], [-2.91, 1.97, 35.32], [-2.88, 6.82, 35.34], [-0.14, 2.67, 34.75], [-0.18, 6.19, 34.79], [-1.61, 4.39, 33.72], [-3.51, 3.14, 32.91], [-3.47, 5.6, 32.82], [-2.67, 4.36, 32.67], [-2.1, 4.25, 31.34], [-8.68, 0.01, 54.69], [-4.83, 0.0, 53.4], [-5.69, 1.23, 53.16], [-5.68, 7.64, 53.17], [-8.26, 0.0, 52.27], [-6.79, 1.74, 51.35], [-6.78, 7.12, 51.36], [-5.1, 2.42, 50.75], [-5.1, 6.43, 50.76], [-6.27, 8.86, 50.69], [-8.49, 4.43, 49.38], [-7.31, 2.03, 49.39], [-7.3, 6.82, 49.4], [-4.58, 2.65, 48.8], [-4.58, 6.21, 48.8], [-8.81, 0.02, 47.77], [-6.06, 4.44, 47.68], [-7.94, 3.19, 46.85], [-7.97, 5.65, 46.87], [-7.13, 4.43, 46.66], [-4.91, 0.0, 46.41], [-5.75, 1.22, 46.2], [-5.71, 7.63, 46.21], [-8.27, 0.02, 45.39], [-6.6, 4.45, 45.31], [-6.81, 1.78, 44.3], [-6.78, 7.08, 44.26], [-5.07, 2.39, 43.72], [-5.03, 6.58, 43.69], [-6.32, 0.03, 43.7], [-8.54, 4.45, 42.37], [-7.24, 2.15, 42.37], [-7.29, 6.82, 42.34], [-4.56, 2.65, 41.8], [-4.6, 6.2, 41.76], [-8.81, 0.02, 40.76], [-6.06, 4.44, 40.67], [-7.94, 3.19, 39.85], [-7.97, 5.65, 39.87], [-7.13, 4.43, 39.65], [-4.91, 0.0, 39.4], [-5.75, 1.22, 39.19], [-5.71, 7.63, 39.2], [-8.27, 0.02, 38.38], [-6.62, 4.45, 38.28], [-6.8, 1.78, 37.33], [-6.81, 7.1, 37.31], [-5.09, 2.4, 36.72], [-5.11, 6.46, 36.68], [-6.28, 0.01, 36.71], [-8.48, 4.43, 35.36], [-7.31, 2.02, 35.32], [-7.35, 6.88, 35.34], [-4.6, 2.65, 34.77], [-4.57, 6.18, 34.77], [-6.04, 4.47, 33.72], [-7.9, 3.27, 32.82], [-7.95, 5.73, 32.92], [-7.1, 4.51, 32.67], [-6.54, 4.62, 31.33]], "relaxed_positions_A": [[-6.64, 2.22, 6.75], [-6.64, 4.67, 6.75], [-2.21, 4.21, 6.75], [-8.85, 8.86, 8.53], [-8.85, 4.43, 8.54], [-0.01, 6.64, 10.28], [-8.85, 2.21, 10.28], [-6.65, 2.22, 11.73], [-6.65, 6.65, 11.73], [-6.65, 4.43, 13.19], [-2.22, 4.43, 13.19], [0.0, 0.0, 14.92], [0.0, 4.43, 14.92], [0.0, 6.65, 16.64], [0.0, 2.22, 16.64], [-6.65, 2.22, 18.11], [-6.65, 6.65, 18.11], [-6.65, 4.43, 19.57], [-2.22, 4.43, 19.57], [0.0, 0.0, 21.3], [0.0, 4.43, 21.3], [0.0, 6.65, 23.03], [0.0, 2.22, 23.03], [-6.65, 2.22, 24.49], [-6.65, 6.65, 24.49], [-6.65, 4.44, 25.96], [-2.22, 4.42, 25.96], [-8.86, 8.85, 27.66], [-8.86, 4.43, 27.71], [-0.24, 6.67, 29.46], [-8.61, 2.18, 29.44], [-6.64, 6.51, 29.58], [-2.21, 6.65, 6.75], [-2.21, 0.24, 6.75], [-6.64, 8.64, 6.75], [-4.42, 4.43, 8.53], [-4.42, 8.86, 8.54], [-4.44, 2.21, 10.28], [-4.42, 6.64, 10.28], [-2.22, 6.65, 11.73], [-2.22, 2.22, 11.73], [-2.22, 0.0, 13.19], [-6.65, 0.0, 13.19], [-4.43, 4.43, 14.92], [-4.43, 0.0, 14.92], [-4.43, 2.22, 16.64], [-4.43, 6.65, 16.64], [-2.22, 6.65, 18.11], [-2.22, 2.22, 18.11], [-2.22, 0.0, 19.57], [-6.65, 0.0, 19.57], [-4.43, 4.43, 21.3], [-4.43, 0.0, 21.3], [-4.43, 2.22, 23.03], [-4.43, 6.65, 23.03], [-2.22, 6.65, 24.49], [-2.22, 2.22, 24.49], [-2.21, 8.87, 25.94], [-6.64, -0.01, 25.94], [-4.43, 4.43, 27.71], [-4.43, 0.01, 27.66], [-4.67, 2.19, 29.46], [-4.18, 6.68, 29.44], [-2.21, 2.34, 29.57], [-4.26, 0.0, 54.68], [-0.41, -0.0, 53.39], [-1.26, 1.22, 53.16], [-1.26, 7.63, 53.16], [-3.84, 0.0, 52.26], [-2.37, 1.73, 51.35], [-2.36, 7.11, 51.35], [-0.68, 2.41, 50.75], [-0.67, 6.43, 50.76], [-1.84, 8.86, 50.69], [-4.07, 4.42, 49.38], [-2.88, 2.03, 49.39], [-2.88, 6.82, 49.39], [-0.16, 2.64, 48.8], [-0.16, 6.2, 48.8], [-4.39, 0.02, 47.76], [-1.64, 4.43, 47.67], [-3.51, 3.19, 46.85], [-3.54, 5.65, 46.87], [-2.7, 4.43, 46.66], [-0.48, 0.0, 46.4], [-1.33, 1.21, 46.19], [-1.29, 7.62, 46.21], [-3.85, 0.01, 45.38], [-2.18, 4.45, 45.3], [-2.39, 1.77, 44.3], [-2.36, 7.08, 44.25], [-0.64, 2.39, 43.72], [-0.61, 6.58, 43.68], [-1.9, 0.02, 43.69], [-4.12, 4.45, 42.36], [-2.82, 2.15, 42.37], [-2.87, 6.82, 42.33], [-0.14, 2.65, 41.8], [-0.18, 6.2, 41.75], [-4.39, 0.02, 40.75], [-1.64, 4.43, 40.66], [-3.51, 3.19, 39.84], [-3.54, 5.65, 39.86], [-2.7, 4.43, 39.65], [-0.48, 0.0, 39.4], [-1.33, 1.21, 39.18], [-1.29, 7.62, 39.2], [-3.85, 0.01, 38.37], [-2.19, 4.45, 38.28], [-2.38, 1.76, 37.24], [-2.38, 7.08, 37.26], [-0.68, 2.38, 36.65], [-0.67, 6.46, 36.68], [-1.88, 8.85, 36.66], [-4.08, 4.42, 35.39], [-2.91, 1.98, 35.3], [-2.88, 6.81, 35.32], [-0.15, 2.69, 34.71], [-0.17, 6.17, 34.73], [-1.61, 4.4, 33.8], [-3.48, 3.17, 32.94], [-3.46, 5.62, 32.9], [-2.63, 4.38, 32.68], [-2.05, 4.33, 31.39], [-8.69, 0.0, 54.68], [-4.84, -0.0, 53.39], [-5.69, 1.22, 53.16], [-5.69, 7.63, 53.16], [-8.27, 0.0, 52.26], [-6.8, 1.73, 51.35], [-6.79, 7.11, 51.35], [-5.11, 2.41, 50.75], [-5.1, 6.43, 50.76], [-6.27, 8.86, 50.69], [-8.5, 4.42, 49.38], [-7.31, 2.03, 49.39], [-7.31, 6.82, 49.39], [-4.59, 2.64, 48.8], [-4.59, 6.2, 48.8], [-8.82, 0.02, 47.76], [-6.07, 4.43, 47.67], [-7.94, 3.19, 46.85], [-7.97, 5.65, 46.87], [-7.13, 4.43, 46.66], [-4.91, 0.0, 46.4], [-5.76, 1.21, 46.19], [-5.72, 7.62, 46.21], [-8.28, 0.01, 45.38], [-6.61, 4.45, 45.3], [-6.82, 1.77, 44.3], [-6.79, 7.08, 44.25], [-5.07, 2.39, 43.72], [-5.04, 6.58, 43.68], [-6.33, 0.02, 43.69], [-8.55, 4.45, 42.36], [-7.25, 2.15, 42.37], [-7.3, 6.82, 42.33], [-4.57, 2.65, 41.8], [-4.61, 6.2, 41.75], [-8.82, 0.02, 40.75], [-6.07, 4.43, 40.66], [-7.94, 3.19, 39.84], [-7.97, 5.65, 39.86], [-7.13, 4.43, 39.65], [-4.91, 0.0, 39.4], [-5.76, 1.21, 39.18], [-5.72, 7.62, 39.2], [-8.28, 0.01, 38.37], [-6.62, 4.45, 38.28], [-6.81, 1.78, 37.26], [-6.81, 7.09, 37.25], [-5.11, 2.38, 36.68], [-5.11, 6.47, 36.65], [-6.31, 0.0, 36.66], [-8.51, 4.43, 35.39], [-7.32, 2.03, 35.31], [-7.34, 6.86, 35.32], [-4.59, 2.68, 34.73], [-4.57, 6.15, 34.72], [-6.04, 4.46, 33.8], [-7.89, 3.24, 32.89], [-7.92, 5.69, 32.94], [-7.06, 4.47, 32.68], [-6.49, 4.54, 31.38]], "largest_force_eV_per_A": 0.163}, "notes_on_the_results": {"warnings": ["CdZnTe₂'s bare levels, and so the dipole, are those of its partly filled plane, and may be far from a real surface's. So may the line-up, where the crystals hardly bond.", "The joined cell has rearranged, moving an atom of Zn in CdZnTe₂ by 1.3 Å, and another search could end elsewhere.", "Alone, the slab of CdZnTe₂ has rearranged, moving an atom of Zn by 1.4 Å, much as in the joined cell. Its bare levels are that slab's, and the work is measured against it."]}, "run_times": ["structure search with the learned potential PET-MAD and D3 (184 atoms): 780 s on 16 vCPUs (AMD EPYC).", "r²SCAN+rVV10 potentials and edges of a bulk crystal in our DFT code, 2 runs (4 to 20 atoms): 5 to 8 s each on 16 vCPUs (AMD EPYC).", "HSE06 band edges of a bulk crystal in our DFT code, 2 runs (4 to 20 atoms): 8 to 12 s each on 16 vCPUs (AMD EPYC, Intel Xeon).", "r²SCAN+rVV10 relaxation of a slab in our DFT code, 3 runs (64 to 184 atoms): 84 to 1,715 s each on 16 vCPUs (AMD EPYC, Intel Xeon).", "r²SCAN+rVV10 single point of a slab in our DFT code (184 atoms): 391 s on 60 vCPUs (AMD EPYC).", "r²SCAN+rVV10 single point of a slab in our DFT code, 2 runs (64 to 120 atoms): 202 to 226 s each on 16 vCPUs (AMD EPYC)."]}